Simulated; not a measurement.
{"series": "Selective deposition: Ru(C₆H₆)(chd) [(benzene)(1,3-cyclohexadiene)ruthenium] on a layer of each inhibitor on amorphous SiO₂ with 4.1 OH per nm²", "what_changes": "the inhibitor", "about": "These values are gathered from the members' own records, and the series may have further members that aren't given here. A pair of members is compared in the methods that have both. The methods disagree on it if two put it in opposite orders, each by more than any stated margin, and it's otherwise too close to tell if one is within that margin. Signs are counted likewise. A percentage is null where the mean size is within the margin. Agreement between methods doesn't show that they're right.", "quantities": [{"quantity": "the whole precursor's adsorption energy on the full layer, in eV", "methods_and_checks": ["Plane-wave PAW DFT on slabs in the DFT code. Learned potentials proposed the structures, r²SCAN+rVV10 converged them, and any other method is a single point on those. Energies have no zero-point terms. Each member has the fastest of its searched reactions, by transition-state theory at 250 °C and 10 Pa, so the sort can change along the series. A product can fall back until its by-product leaves, or until a further step uses it up, which is assumed to take a second. An H atom that splits off an arriving molecule on a metal is assumed not to return. The layer is one packing in a small periodic cell, on an ideal slab, and a missing molecule repeats in every cell. A real layer has a range of gaps, and boundaries and dirt, and can spread aside to make room. A co-reactant can also change it, as by hydrolysing a silane's remaining ligands. So these numbers don't say whether a real film grows. No barrier in a layer has been checked against a measurement. Forty cases on layers were searched again, from another seed and with twice the effort. In r²SCAN+rVV10, 76 bound states moved by 0.06 eV on average (5% of the binding), and three were lower by 0.2 to 0.9 eV. 126 reactions' tops moved by 0.15 eV (13% of their mean distance from the gas's level): 12 were lower by 0.2 to 1.3 eV, and 14 higher by 0.2 to 1.0. So the fastest rate at 250 °C moved over a hundredfold on 17 of 75 faces. Both searches share their potentials and their rules for sites, and can miss the same path. These are calculated steps on ideal slabs, and no forecast of whether or where a film grows, even where the methods agree. A rule that we built on such steps called 22 of 50 published cases of selective deposition rightly (44%), where always saying “no selectivity” gets 25."], "members": [{"member": "AcOH [acetic acid]", "r²SCAN+rVV10": -0.74, "rev-vdW-DF2": -0.66, "optB88-vdW": -0.96, "HSE06-D3(BJ)": -0.79}, {"member": "SiMe₂(NMe₂)₂ [bis(dimethylamino)dimethylsilane]", "r²SCAN+rVV10": -0.77, "rev-vdW-DF2": -0.69, "optB88-vdW": -1.03, "HSE06-D3(BJ)": -0.79, "ωB97M-V": -0.94}, {"member": "SiMe₃(NMe₂) [(dimethylamino)trimethylsilane]", "r²SCAN+rVV10": -0.64, "rev-vdW-DF2": -0.55, "optB88-vdW": -0.85, "HSE06-D3(BJ)": -0.68, "ωB97M-V": -0.77}], "agreement": {"margin": 0.1, "all methods": {"on_each_member's_sign": {"agree": 3, "disagree": 0}, "on_each_pair's_order": {"agree": 1, "disagree": 0, "too_close_to_tell": 2}}, "rev-vdW-DF2 against r²SCAN+rVV10": {"on_each_member's_sign": {"agree": 3, "disagree": 0}, "on_each_pair's_order": {"agree": 1, "disagree": 0, "too_close_to_tell": 2}, "mean_difference": 0.0833, "mean_absolute_difference_as_percent_of_the_mean_size": 11.6, "mean_absolute_difference_in_changes_between_members_as_percent_of_their_mean_size": null}, "optB88-vdW against r²SCAN+rVV10": {"on_each_member's_sign": {"agree": 3, "disagree": 0}, "on_each_pair's_order": {"agree": 1, "disagree": 0, "too_close_to_tell": 2}, "mean_difference": -0.23, "mean_absolute_difference_as_percent_of_the_mean_size": 32.1, "mean_absolute_difference_in_changes_between_members_as_percent_of_their_mean_size": null}, "HSE06-D3(BJ) against r²SCAN+rVV10": {"on_each_member's_sign": {"agree": 3, "disagree": 0}, "on_each_pair's_order": {"agree": 1, "disagree": 0, "too_close_to_tell": 2}, "mean_difference": -0.0367, "mean_absolute_difference_as_percent_of_the_mean_size": 5.1, "mean_absolute_difference_in_changes_between_members_as_percent_of_their_mean_size": null}, "ωB97M-V against r²SCAN+rVV10": {"on_each_member's_sign": {"agree": 2, "disagree": 0}, "on_each_pair's_order": {"agree": 1, "disagree": 0}, "mean_difference": -0.15, "mean_absolute_difference_as_percent_of_the_mean_size": 21.3, "mean_absolute_difference_in_changes_between_members_as_percent_of_their_mean_size": 30.8}}}, {"quantity": "the energy of the fastest reaction's top on the full layer, from the reactants, in eV", "methods_and_checks": ["Plane-wave PAW DFT on slabs in the DFT code. Learned potentials proposed the structures, r²SCAN+rVV10 converged them, and any other method is a single point on those. Energies have no zero-point terms. Each member has the fastest of its searched reactions, by transition-state theory at 250 °C and 10 Pa, so the sort can change along the series. A product can fall back until its by-product leaves, or until a further step uses it up, which is assumed to take a second. An H atom that splits off an arriving molecule on a metal is assumed not to return. The layer is one packing in a small periodic cell, on an ideal slab, and a missing molecule repeats in every cell. A real layer has a range of gaps, and boundaries and dirt, and can spread aside to make room. A co-reactant can also change it, as by hydrolysing a silane's remaining ligands. So these numbers don't say whether a real film grows. No barrier in a layer has been checked against a measurement. Forty cases on layers were searched again, from another seed and with twice the effort. In r²SCAN+rVV10, 76 bound states moved by 0.06 eV on average (5% of the binding), and three were lower by 0.2 to 0.9 eV. 126 reactions' tops moved by 0.15 eV (13% of their mean distance from the gas's level): 12 were lower by 0.2 to 1.3 eV, and 14 higher by 0.2 to 1.0. So the fastest rate at 250 °C moved over a hundredfold on 17 of 75 faces. Both searches share their potentials and their rules for sites, and can miss the same path. These are calculated steps on ideal slabs, and no forecast of whether or where a film grows, even where the methods agree. A rule that we built on such steps called 22 of 50 published cases of selective deposition rightly (44%), where always saying “no selectivity” gets 25."], "members": [{"member": "AcOH [acetic acid]", "note": "O–H* + Ru(C₆H₆)(chd) → O–Ru(C₆H₆)(chd·H)*.", "r²SCAN+rVV10": 1.92, "rev-vdW-DF2": 1.99, "optB88-vdW": 1.52, "HSE06-D3(BJ)": 2.2}, {"member": "SiMe₂(NMe₂)₂ [bis(dimethylamino)dimethylsilane]", "note": "O–H* + Ru(C₆H₆)(chd) → O–Ru(C₆H₆)(chd·H)*.", "r²SCAN+rVV10": 1.52, "rev-vdW-DF2": 1.62, "optB88-vdW": 1.14, "HSE06-D3(BJ)": 1.61, "ωB97M-V": 1.35}, {"member": "SiMe₃(NMe₂) [(dimethylamino)trimethylsilane]", "note": "O–H* + Ru(C₆H₆)(chd) → O–Ru(C₆H₆)(chd·H)*.", "rev-vdW-DF2": 3.06, "optB88-vdW": 2.61, "HSE06-D3(BJ)": 3.09, "ωB97M-V": 2.9}]}, {"quantity": "the whole precursor's adsorption energy on the layer with one molecule missing, in eV", "methods_and_checks": ["Plane-wave PAW DFT on slabs in the DFT code. Learned potentials proposed the structures, r²SCAN+rVV10 converged them, and any other method is a single point on those. Energies have no zero-point terms. Each member has the fastest of its searched reactions, by transition-state theory at 250 °C and 10 Pa, so the sort can change along the series. A product can fall back until its by-product leaves, or until a further step uses it up, which is assumed to take a second. An H atom that splits off an arriving molecule on a metal is assumed not to return. The layer is one packing in a small periodic cell, on an ideal slab, and a missing molecule repeats in every cell. A real layer has a range of gaps, and boundaries and dirt, and can spread aside to make room. A co-reactant can also change it, as by hydrolysing a silane's remaining ligands. So these numbers don't say whether a real film grows. No barrier in a layer has been checked against a measurement. Forty cases on layers were searched again, from another seed and with twice the effort. In r²SCAN+rVV10, 76 bound states moved by 0.06 eV on average (5% of the binding), and three were lower by 0.2 to 0.9 eV. 126 reactions' tops moved by 0.15 eV (13% of their mean distance from the gas's level): 12 were lower by 0.2 to 1.3 eV, and 14 higher by 0.2 to 1.0. So the fastest rate at 250 °C moved over a hundredfold on 17 of 75 faces. Both searches share their potentials and their rules for sites, and can miss the same path. These are calculated steps on ideal slabs, and no forecast of whether or where a film grows, even where the methods agree. A rule that we built on such steps called 22 of 50 published cases of selective deposition rightly (44%), where always saying “no selectivity” gets 25."], "members": [{"member": "AcOH [acetic acid]", "r²SCAN+rVV10": -0.74, "rev-vdW-DF2": -0.68, "optB88-vdW": -0.93, "HSE06-D3(BJ)": -0.8}, {"member": "SiMe₂(NMe₂)₂ [bis(dimethylamino)dimethylsilane]", "r²SCAN+rVV10": -0.79, "rev-vdW-DF2": -0.72, "optB88-vdW": -1.09, "HSE06-D3(BJ)": -0.9, "ωB97M-V": -0.94}, {"member": "SiMe₃(NMe₂) [(dimethylamino)trimethylsilane]", "r²SCAN+rVV10": -0.71, "rev-vdW-DF2": -0.59, "optB88-vdW": -0.91, "HSE06-D3(BJ)": -0.74, "ωB97M-V": -0.82}], "agreement": {"margin": 0.1, "all methods": {"on_each_member's_sign": {"agree": 3, "disagree": 0}, "on_each_pair's_order": {"agree": 0, "disagree": 0, "too_close_to_tell": 3}}, "rev-vdW-DF2 against r²SCAN+rVV10": {"on_each_member's_sign": {"agree": 3, "disagree": 0}, "on_each_pair's_order": {"agree": 0, "disagree": 0, "too_close_to_tell": 3}, "mean_difference": 0.0833, "mean_absolute_difference_as_percent_of_the_mean_size": 11.2, "mean_absolute_difference_in_changes_between_members_as_percent_of_their_mean_size": null}, "optB88-vdW against r²SCAN+rVV10": {"on_each_member's_sign": {"agree": 3, "disagree": 0}, "on_each_pair's_order": {"agree": 0, "disagree": 0, "too_close_to_tell": 3}, "mean_difference": -0.23, "mean_absolute_difference_as_percent_of_the_mean_size": 30.8, "mean_absolute_difference_in_changes_between_members_as_percent_of_their_mean_size": null}, "HSE06-D3(BJ) against r²SCAN+rVV10": {"on_each_member's_sign": {"agree": 3, "disagree": 0}, "on_each_pair's_order": {"agree": 0, "disagree": 0, "too_close_to_tell": 3}, "mean_difference": -0.0667, "mean_absolute_difference_as_percent_of_the_mean_size": 8.9, "mean_absolute_difference_in_changes_between_members_as_percent_of_their_mean_size": null}, "ωB97M-V against r²SCAN+rVV10": {"on_each_member's_sign": {"agree": 2, "disagree": 0}, "on_each_pair's_order": {"agree": 0, "disagree": 0, "too_close_to_tell": 1}, "mean_difference": -0.13, "mean_absolute_difference_as_percent_of_the_mean_size": 17.3, "mean_absolute_difference_in_changes_between_members_as_percent_of_their_mean_size": null}}}, {"quantity": "the energy of the fastest reaction's top on the layer with one molecule missing, from the reactants, in eV", "methods_and_checks": ["Plane-wave PAW DFT on slabs in the DFT code. Learned potentials proposed the structures, r²SCAN+rVV10 converged them, and any other method is a single point on those. Energies have no zero-point terms. Each member has the fastest of its searched reactions, by transition-state theory at 250 °C and 10 Pa, so the sort can change along the series. A product can fall back until its by-product leaves, or until a further step uses it up, which is assumed to take a second. An H atom that splits off an arriving molecule on a metal is assumed not to return. The layer is one packing in a small periodic cell, on an ideal slab, and a missing molecule repeats in every cell. A real layer has a range of gaps, and boundaries and dirt, and can spread aside to make room. A co-reactant can also change it, as by hydrolysing a silane's remaining ligands. So these numbers don't say whether a real film grows. No barrier in a layer has been checked against a measurement. Forty cases on layers were searched again, from another seed and with twice the effort. In r²SCAN+rVV10, 76 bound states moved by 0.06 eV on average (5% of the binding), and three were lower by 0.2 to 0.9 eV. 126 reactions' tops moved by 0.15 eV (13% of their mean distance from the gas's level): 12 were lower by 0.2 to 1.3 eV, and 14 higher by 0.2 to 1.0. So the fastest rate at 250 °C moved over a hundredfold on 17 of 75 faces. Both searches share their potentials and their rules for sites, and can miss the same path. These are calculated steps on ideal slabs, and no forecast of whether or where a film grows, even where the methods agree. A rule that we built on such steps called 22 of 50 published cases of selective deposition rightly (44%), where always saying “no selectivity” gets 25."], "members": [{"member": "AcOH [acetic acid]", "note": "O–H* + Ru(C₆H₆)(chd) → O–Ru(C₆H₆)(chd·H)*.", "r²SCAN+rVV10": 0.92, "rev-vdW-DF2": 0.97, "optB88-vdW": 0.51, "HSE06-D3(BJ)": 1.0}, {"member": "SiMe₂(NMe₂)₂ [bis(dimethylamino)dimethylsilane]", "note": "O–H* + Ru(C₆H₆)(chd) → O–Ru(C₆H₆)(chd·H)*. Its top is a constrained structure, and no saddle.", "r²SCAN+rVV10": 1.16, "rev-vdW-DF2": 1.27, "optB88-vdW": 0.88, "HSE06-D3(BJ)": 1.2, "ωB97M-V": 1.17}, {"member": "SiMe₃(NMe₂) [(dimethylamino)trimethylsilane]", "note": "O–H* + Ru(C₆H₆)(chd) → O–Ru(C₆H₆)(chd·H)*.", "r²SCAN+rVV10": 0.72, "rev-vdW-DF2": 0.89, "optB88-vdW": 0.46, "HSE06-D3(BJ)": 0.81, "ωB97M-V": 0.55}], "agreement": {"margin": 0.1, "all methods": {"on_each_member's_sign": {"agree": 3, "disagree": 0}, "on_each_pair's_order": {"agree": 2, "disagree": 0, "too_close_to_tell": 1}}, "rev-vdW-DF2 against r²SCAN+rVV10": {"on_each_member's_sign": {"agree": 3, "disagree": 0}, "on_each_pair's_order": {"agree": 2, "disagree": 0, "too_close_to_tell": 1}, "mean_difference": 0.11, "mean_absolute_difference_as_percent_of_the_mean_size": 11.8, "mean_absolute_difference_in_changes_between_members_as_percent_of_their_mean_size": 27.3}, "optB88-vdW against r²SCAN+rVV10": {"on_each_member's_sign": {"agree": 3, "disagree": 0}, "on_each_pair's_order": {"agree": 2, "disagree": 0, "too_close_to_tell": 1}, "mean_difference": -0.317, "mean_absolute_difference_as_percent_of_the_mean_size": 33.9, "mean_absolute_difference_in_changes_between_members_as_percent_of_their_mean_size": 34.1}, "HSE06-D3(BJ) against r²SCAN+rVV10": {"on_each_member's_sign": {"agree": 3, "disagree": 0}, "on_each_pair's_order": {"agree": 3, "disagree": 0}, "mean_difference": 0.07, "mean_absolute_difference_as_percent_of_the_mean_size": 7.5, "mean_absolute_difference_in_changes_between_members_as_percent_of_their_mean_size": 11.4}, "ωB97M-V against r²SCAN+rVV10": {"on_each_member's_sign": {"agree": 2, "disagree": 0}, "on_each_pair's_order": {"agree": 1, "disagree": 0}, "mean_difference": -0.08, "mean_absolute_difference_as_percent_of_the_mean_size": 9.6, "mean_absolute_difference_in_changes_between_members_as_percent_of_their_mean_size": 40.9}}}]}